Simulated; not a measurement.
{"series": "Competing phases: a (hkl) superlattice of rutile TiO₂ and SnO₂, with 2 and 2 planes of cations in turn, stress-free", "what_changes": "the layers' plane", "about": "These values are gathered from the members' own records, and the series may have further members that aren't given here. A pair of members is compared in the methods that have both. The methods disagree on it if two put it in opposite orders, each by more than any stated margin, and it's otherwise too close to tell if one is within that margin. Signs are counted likewise. A percentage is null where the mean size is within the margin. Agreement between methods doesn't show that they're right.", "quantities": [{"quantity": "its energy over the compounds into which it could split, in meV per formula unit", "methods_and_checks": ["DFT in VASP at 0 K, in small ordered cells, from structures that the learned potential PET-MAD proposed. Each functional has its own relaxations, but for HSE06, which is on the r²SCAN+rVV10 structures. For such cells it has no check against measurements."], "members": [{"member": "(001)", "r²SCAN+rVV10": 108.7, "PBEsol": 114.9, "LDA": 122.4, "HSE06": 109.9}, {"member": "(100)", "r²SCAN+rVV10": 64.3, "PBEsol": 65.8, "LDA": 73.6, "HSE06": 62.5}, {"member": "(101)", "r²SCAN+rVV10": 58.9, "PBEsol": 58.8, "LDA": 69.2, "HSE06": 55.6}, {"member": "(110)", "r²SCAN+rVV10": 91.1, "PBEsol": 94.3, "LDA": 107.7, "HSE06": 86.0}], "agreement": {"margin": 1.5, "all methods": {"on_each_member's_sign": {"agree": 4, "disagree": 0}, "on_each_pair's_order": {"agree": 6, "disagree": 0}}, "PBEsol against r²SCAN+rVV10": {"on_each_member's_sign": {"agree": 4, "disagree": 0}, "on_each_pair's_order": {"agree": 6, "disagree": 0}, "mean_difference": 2.7, "mean_absolute_difference_as_percent_of_the_mean_size": 3.4, "mean_absolute_difference_in_changes_between_members_as_percent_of_their_mean_size": 11.7}, "LDA against r²SCAN+rVV10": {"on_each_member's_sign": {"agree": 4, "disagree": 0}, "on_each_pair's_order": {"agree": 6, "disagree": 0}, "mean_difference": 12.5, "mean_absolute_difference_as_percent_of_the_mean_size": 15.4, "mean_absolute_difference_in_changes_between_members_as_percent_of_their_mean_size": 14.4}, "HSE06 against r²SCAN+rVV10": {"on_each_member's_sign": {"agree": 4, "disagree": 0}, "on_each_pair's_order": {"agree": 6, "disagree": 0}, "mean_difference": -2.25, "mean_absolute_difference_as_percent_of_the_mean_size": 3.5, "mean_absolute_difference_in_changes_between_members_as_percent_of_their_mean_size": 11.6}}}]}